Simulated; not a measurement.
{"formula": "WAs2O8", "space_group": "C2/m", "property": "effective masses", "method": {"name": "r²SCAN+rVV10 without spin–orbit coupling or phonons, as the bare bands' conductivity masses, averaged over each edge's carriers at 300 K", "program": "The DFT code and BoltzTraP2 26.3.1", "known_error": "We have no test on bands as narrow as its holes', whose masses depend strongly on the functional, and whose real carriers often hop as small polarons, while in our tests the electrons' masses of 12 semiconductors were 8% off HSE06's."}, "notes": ["The layers lie in the bc plane.", "A carrier's mass is the harmonic mean over directions.", "The distance to the next band is the least at one k-point, among the states within 0.1 eV of the edge.", "Values are capped at 50 mₑ. A heavier mass is only rough, and the interpolation's noise can make it far too light.", "Coordinates of k are in the reciprocal axes of the conventional cell.", "The remaining notes are on the crystal's structure and ground state.", "The gap in r²SCAN+rVV10 is typically 20 to 30% too narrow, by our tests."], "values": {"electron_mass_mₑ": 1.1, "electron_masses_by_direction_mₑ": {"along b": 0.42, "at 2° from [10−1]": 5.4, "at 20° from the normal to the ab plane": 11}, "electron_mass_within_layers_mₑ": 0.8, "electron_density_of_states_mass_mₑ": 2.2, "effective_density_of_conduction_states_at_300_K_per_cm3": 8.4e+19, "conduction_bottom_at": "zone-boundary point k = (1, 0, 0)", "distance_to_the_next_conduction_band_eV": 0.01, "hole_mass_mₑ": 8.5, "hole_masses_by_direction_mₑ": {"along b": 2.9, "at 25° from [10−1]": "over 50", "at 15° from [101]": "over 50"}, "hole_mass_within_layers_mₑ": 5.7, "hole_density_of_states_mass_mₑ": 11, "effective_density_of_valence_states_at_300_K_per_cm3": 9.7e+20, "valence_top_at": "Γ", "distance_to_the_next_valence_band_eV": 0.18}, "structure": {"cell": {"a": 15.398, "b": 5.295, "c": 7.271, "beta": 102.94}, "sites": [["W", "4i", 0.0918, 0, 0.2897], ["As", "4i", 0.3359, 0, 0.9529], ["As", "4i", 0.345, 0, 0.3931], ["O", "4i", -0.0204, 0, 0.2337], ["O", "4i", 0.2285, 0, 0.8843], ["O", "4i", 0.2371, 0, 0.3664], ["O", "4i", 0.3864, 0, 0.1927], ["O", "8j", 0.1065, 0.256, 0.1154], ["O", "8j", 0.103, 0.2507, 0.4883]], "relaxed_in": "r²SCAN+rVV10", "starting_structure": "a guess, made by putting other elements into another crystal's structure, and relaxing or resizing it with learned potentials"}, "ground_state": {"method": "r²SCAN+rVV10", "program": "dft", "energy_above_hull_meV_per_atom": 69, "magnetic_order": "none"}, "notes_on_the_results": {"notes": ["The valence band comes within 0.02 eV of its top at the zone-boundary point k = (1, 0, 0) too.", "Holes, whose edge lies at Γ: 2.90 mₑ along b, 210 at 25° from [10−1] and 280 at 15° from [101], with a harmonic mean of 8.51. Within the layers the mass runs from 2.90 mₑ along b to 220 along c, with a harmonic mean of 5.73, or 5.49 with the heavier counted as 50. Their band comes within 0.02 eV of that edge at the zone-boundary point k = (1, 0, 0), where the gap counts as direct. Their density-of-states mass, with all bands and valleys, is 11.4 mₑ. At the edge's own wavevector, the next band lies 0.28 eV lower. Among the states within 0.1 eV of the edge, that vertical distance falls to about 0.18 eV."]}, "run_times": {"this_property": ["r²SCAN+rVV10 single point with band energies, 5 runs (22 atoms, 36 k-points): from 9 s (bands at 57 k-points) to 27 s (bands at 320 k-points) on 16 vCPUs (AMD EPYC), summing to 1.7 min.", "BoltzTraP2, band interpolation and Boltzmann transport (22 atoms, 7 bands, 490 irreducible k-points): 10 s on 4 vCPUs (AMD EPYC).", "Together these used 27 vCPU-minutes."]}}